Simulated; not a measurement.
{"material": "F-43m ZnS(110) on Fm-3m BaS(100)", "family": "junctions of semiconductors and insulators", "design": {"substrate": "BaS", "film": "ZnS", "fit": 1}, "method": "One abrupt interface between two stoichiometric slabs in vacuum, at 0 K, with the film strained to the substrate. Indices are on the axes of each space group's standard setting. Each crystal was relaxed beforehand in r²SCAN+rVV10 in VASP. The learned potential PET-MAD ranked its faces and endings, and with D3 chose the arrangement, and but for magnetic metals and some other magnets set the film's thinning and inner displacements and each slab's far face, which DFT holds as they are. r²SCAN+rVV10 in our DFT code (PAW, 480 eV, dipole correction) relaxed up to 6 Å on each side of the interface, and the same atoms of each slab alone, for up to three pairs of endings. The values are those of the pair with the highest work of separation less the cost of its two cuts, which is the potential's less what the bare slabs gain in DFT. Band edges are those of the unstrained bulk crystals in HSE06, plus any spin–orbit shift from r²SCAN in VASP, lined up by the atoms' potentials in each slab's middle, and followed to the interface along any field there.", "check_against_measurements": {"summary": "The valence offsets were compared with published measurements on 103 pairs, whatever face was measured, and the conduction offsets on 40, many of them derived from measured gaps. They were 0.91 and 0.93 eV off (root mean square). Half of the valence offsets were within 0.38 eV, but 19 missed by over 1 eV, and the worst by 3.9 eV. Sorted afterwards, those with a face that is said to be made neutral by a partly filled plane, or with a warning of a field, did no better than predicting no change, and those with a gap of over 6 eV were about 1.2 eV off. The work and the dipole are unchecked. About a fifth of the library was added after this comparison: most of its magnets, ordered alloys and semimetals, every crystal of over 24 atoms, and those with Pr, Nd or a noble gas.", "properties": {"valence offset": {"bar": "missed, with a mean error in a change of 0.92 eV, against a bar of 0.35 and 1.76 for predicting no change", "least_change_taken_as_resolved": "0.95 eV"}, "conduction offset": {"bar": "missed, with a mean error in a change of 0.70 eV, against a bar of 0.35 and 1.42 for predicting no change", "least_change_taken_as_resolved": "0.95 eV"}}}, "known_limit": "Our DFT code often warns that a k-mesh, which is shifted off Γ, lacks the crystal's symmetry. For 107 bulk crystals with that warning, the HSE06 gaps were within 0.1 eV of VASP's. Its effect on the slabs is untested.", "warnings": ["Nothing tests how far the two crystals would react in time, or whether this interface could be grown. Other faces, endings or oxygen contents can give very different values."], "substrate": {"formula": "BaS", "space_group": "Fm-3m", "lattice_lengths_A": [6.388, 6.388, 6.388], "face": "(100)", "cells_in_the_ending": 1, "outer_planes_before_relaxing": "BaS, BaS at 3.2 Å", "on_the_relaxed_bare_face": "each element's outermost atom lies at a depth of 0.0 Å for Ba and 0.0 Å for S", "hse06_gap_eV": 3.07, "r2scan_rvv10_gap_without_spin_orbit_coupling_eV": 2.5, "spin_orbit_coupling_included": true, "bare_ionisation_energy_eV": 4.93, "bare_electron_affinity_eV": 1.86}, "film": {"formula": "ZnS", "space_group": "F-43m", "lattice_lengths_A": [5.37, 5.37, 5.37], "face": "(110)", "cells_in_the_ending": 1, "outer_planes_before_relaxing": "ZnS, ZnS at 1.9 Å", "on_the_relaxed_bare_face": "each element's outermost atom lies at a depth of 0.0 Å for S and 0.6 Å for Zn", "note": "The lattice lengths are the unstrained crystal's, and the bare levels the strained film's.", "hse06_gap_eV": 3.4, "r2scan_rvv10_gap_without_spin_orbit_coupling_eV": 2.7, "spin_orbit_coupling_included": true, "bare_ionisation_energy_eV": 6.78, "bare_electron_affinity_eV": 3.37}, "fit": "6 cells of ZnS(110) on 6 of BaS(100), with [1-1-1] along [011], in 122.4 Å² and 192 atoms; the film is strained by +3.0% and −2.9% in the plane and −0.1% along its normal", "values": {"valence_offset_eV": -0.26, "conduction_offset_eV": 0.08, "work_of_separation_J_per_m2": 0.4, "shortest_distance_across_A": 2.36, "interface_dipole_eV": 1.59, "alignment": "between types I and II, as the two conduction edges are nearly level"}, "standard_errors": {}, "definitions": {"valence_offset_eV": "The film's valence edge less the substrate's.", "conduction_offset_eV": "The film's conduction edge less the substrate's.", "work_of_separation_J_per_m2": "The energy to part the interface into two relaxed slabs, with the film still strained.", "shortest_distance_across_A": "The shortest distance between an atom of the substrate and one of the film.", "interface_dipole_eV": "How far joining raises the film's levels against the substrate's, from where a common vacuum level puts them."}, "search": ["the learned potential PET-MAD, with D3's dispersion, relaxed 32 placings, and has a work of separation of 0.44 J/m² for this one", "BaS ends, before relaxing and in one cell of its face, in BaS, BaS at 3.2 Å", "ZnS ends, before relaxing and in one cell of its face, in ZnS, ZnS at 1.9 Å"], "other_endings": [], "bonding": "shortest distance across 2.36 Å (Zn–S, the film's atom first); contacts within 1.17 times their covalent radii and 0.7 Å of both atoms' shortest: Zn–S 1.6 per nm² at 2.36–2.37 Å, S–Ba 4.1 per nm² at 3.18–3.44 Å, Zn–Ba 1.6 per nm² at 3.62–3.87 Å", "structure": {"cell_A": [[9.034, 0.0, 0.0], [0.0, 13.551, 0.0], [0.0, 0.0, 50.4]], "symbols": "Ba S Ba S Ba S Ba S Ba S Ba S Ba S Ba S Ba S Ba S Ba S Ba S Ba S Ba S Ba S Ba S Ba S Ba S Ba S Ba S Ba S Ba S Ba S Ba S Ba S Ba S Ba S Ba S Ba S Ba S Ba S Ba S Ba S Ba S Ba S Ba S Zn S Zn S Zn S Zn S Zn S Zn S Zn S Zn S Zn S Zn S Zn S Zn S Zn S Zn S Zn S Zn S Zn S Zn S Zn S Zn S Zn S Zn S Zn S Zn S Zn S Zn S Zn S Zn S Zn S Zn S Zn S Zn S Zn S Zn S Zn S Zn S Zn S Zn S Zn S Zn S Zn S Zn S Zn S Zn S Zn S Zn S Zn S Zn S Zn S Zn S Zn S Zn S Zn S Zn S Zn S Zn S Zn S Zn S Zn S Zn S", "substrate_atoms": 72, "positions_from_the_learned_potential_A": [[2.26, 2.26, 7.16], [0.0, 0.0, 7.16], [0.0, 0.0, 10.3], [2.26, 2.26, 10.29], [2.26, 2.26, 13.5], [0.0, 0.0, 13.5], [0.0, 0.0, 16.7], [2.26, 2.26, 16.7], [2.24, 2.27, 19.84], [0.05, 13.51, 19.84], [9.02, 0.02, 23.02], [2.22, 2.29, 22.81], [2.26, 6.78, 7.16], [0.0, 4.52, 7.16], [0.0, 4.52, 10.3], [2.26, 6.78, 10.29], [2.26, 6.78, 13.5], [-0.0, 4.52, 13.5], [-0.0, 4.52, 16.7], [2.26, 6.78, 16.7], [2.25, 6.77, 19.9], [8.97, 4.56, 19.91], [0.03, 4.5, 23.17], [2.24, 6.72, 22.9], [2.26, 11.29, 7.16], [0.0, 9.04, 7.16], [0.0, 9.04, 10.3], [2.26, 11.3, 10.29], [2.26, 11.29, 13.5], [-0.0, 9.03, 13.5], [-0.0, 9.03, 16.7], [2.26, 11.29, 16.7], [2.28, 11.28, 19.93], [0.01, 9.04, 20.01], [0.03, 9.03, 23.24], [2.32, 11.38, 23.63], [6.78, 2.26, 7.16], [4.52, 0.0, 7.16], [4.52, 0.0, 10.3], [6.78, 2.26, 10.29], [6.78, 2.26, 13.5], [4.52, -0.0, 13.5], [4.52, -0.0, 16.7], [6.78, 2.26, 16.7], [6.79, 2.24, 19.9], [4.48, 13.53, 19.94], [4.55, 0.1, 23.17], [6.83, 2.22, 22.96], [6.78, 6.78, 7.16], [4.52, 4.52, 7.16], [4.52, 4.52, 10.3], [6.78, 6.78, 10.29], [6.78, 6.78, 13.5], [4.52, 4.52, 13.5], [4.52, 4.52, 16.7], [6.78, 6.78, 16.7], [6.76, 6.79, 19.96], [4.56, 4.53, 19.84], [4.46, 4.44, 22.99], [6.59, 6.79, 23.43], [6.78, 11.29, 7.16], [4.52, 9.04, 7.16], [4.52, 9.04, 10.3], [6.78, 11.3, 10.29], [6.78, 11.29, 13.5], [4.52, 9.03, 13.5], [4.52, 9.03, 16.7], [6.78, 11.29, 16.7], [6.77, 11.29, 19.9], [4.5, 9.04, 19.95], [4.48, 9.04, 23.27], [6.86, 11.29, 22.88], [3.39, 0.31, 42.67], [5.54, 0.58, 43.24], [0.19, 1.78, 41.31], [2.49, 1.8, 41.21], [3.2, 0.63, 39.3], [2.5, 11.95, 39.35], [6.21, 13.07, 37.44], [2.49, 1.8, 37.44], [3.19, 0.65, 35.54], [5.5, 0.67, 35.54], [0.18, 1.77, 33.64], [2.49, 1.8, 33.64], [3.19, 0.65, 31.75], [2.49, 11.96, 31.75], [0.19, 1.75, 29.92], [2.49, 1.8, 29.87], [3.2, 0.61, 28.0], [2.5, 11.95, 27.91], [0.43, 1.43, 26.65], [2.57, 1.69, 26.06], [3.39, 7.09, 42.67], [5.54, 7.36, 43.24], [0.19, 8.56, 41.31], [2.49, 8.57, 41.21], [3.2, 7.41, 39.3], [2.5, 5.17, 39.35], [6.21, 6.29, 37.44], [2.49, 8.57, 37.44], [3.19, 7.42, 35.54], [5.5, 7.44, 35.54], [0.18, 8.55, 33.64], [2.49, 8.57, 33.64], [3.19, 7.42, 31.75], [2.49, 5.18, 31.75], [0.19, 8.55, 29.88], [2.51, 8.55, 29.82], [3.28, 7.49, 27.86], [2.52, 5.23, 28.04], [0.44, 8.16, 26.69], [2.5, 8.62, 25.99], [6.4, 2.57, 42.67], [8.55, 2.84, 43.24], [3.2, 4.04, 41.31], [5.5, 4.06, 41.21], [6.21, 2.89, 39.3], [5.51, 0.65, 39.35], [0.18, 1.77, 37.44], [5.5, 4.05, 37.44], [6.21, 2.9, 35.54], [8.51, 2.93, 35.54], [3.19, 4.03, 33.64], [5.5, 4.05, 33.64], [6.21, 2.9, 31.75], [5.5, 0.67, 31.75], [3.23, 4.03, 29.91], [5.53, 4.06, 29.83], [6.21, 2.96, 27.88], [5.52, 0.69, 27.98], [3.38, 3.71, 26.63], [5.5, 4.06, 25.97], [6.4, 9.35, 42.67], [8.55, 9.62, 43.24], [3.2, 10.82, 41.31], [5.5, 10.83, 41.21], [6.21, 9.67, 39.3], [5.51, 7.43, 39.35], [0.18, 8.55, 37.44], [5.5, 10.83, 37.44], [6.21, 9.68, 35.54], [8.51, 9.7, 35.54], [3.19, 10.81, 33.64], [5.5, 10.83, 33.64], [6.21, 9.68, 31.75], [5.5, 7.44, 31.75], [3.19, 10.8, 29.84], [5.5, 10.81, 29.83], [6.07, 9.66, 27.87], [5.57, 7.39, 27.75], [3.0, 10.91, 25.86], [5.38, 10.8, 25.98], [0.38, 4.83, 42.67], [2.52, 5.1, 43.24], [6.21, 6.3, 41.31], [8.51, 6.32, 41.21], [0.19, 5.15, 39.3], [8.52, 2.91, 39.35], [3.19, 4.03, 37.44], [8.51, 6.31, 37.44], [0.18, 5.16, 35.54], [2.49, 5.18, 35.54], [6.21, 6.29, 33.64], [8.51, 6.31, 33.64], [0.18, 5.16, 31.75], [8.51, 2.93, 31.75], [6.18, 6.33, 29.78], [8.5, 6.33, 29.87], [0.21, 5.15, 28.02], [8.51, 2.93, 28.02], [6.41, 6.24, 25.76], [8.7, 6.17, 26.05], [0.38, 11.61, 42.67], [2.52, 11.88, 43.24], [6.21, 13.08, 41.31], [8.51, 13.09, 41.21], [0.19, 11.93, 39.3], [8.52, 9.69, 39.35], [3.19, 10.81, 37.44], [8.51, 13.09, 37.44], [0.18, 11.94, 35.54], [2.49, 11.96, 35.54], [6.21, 13.07, 33.64], [8.51, 13.09, 33.64], [0.18, 11.94, 31.75], [8.51, 9.7, 31.75], [6.2, 13.05, 29.89], [8.51, 13.07, 29.85], [0.22, 11.88, 27.99], [8.43, 9.69, 27.97], [6.38, 12.7, 26.56], [8.55, 13.01, 26.08]], "relaxed_positions_A": [[2.26, 2.26, 7.16], [0.0, 0.0, 7.16], [0.0, 0.0, 10.3], [2.26, 2.26, 10.29], [2.26, 2.26, 13.5], [0.0, 0.0, 13.5], [0.0, 0.0, 16.7], [2.26, 2.26, 16.7], [2.24, 2.28, 19.82], [0.05, 13.51, 19.85], [9.02, 0.03, 23.0], [2.22, 2.31, 22.82], [2.26, 6.78, 7.16], [0.0, 4.52, 7.16], [0.0, 4.52, 10.3], [2.26, 6.78, 10.29], [2.26, 6.78, 13.5], [0.0, 4.52, 13.5], [0.0, 4.52, 16.7], [2.26, 6.78, 16.7], [2.25, 6.77, 19.88], [8.97, 4.56, 19.92], [0.03, 4.5, 23.14], [2.24, 6.73, 22.89], [2.26, 11.29, 7.16], [0.0, 9.04, 7.16], [0.0, 9.04, 10.3], [2.26, 11.3, 10.29], [2.26, 11.29, 13.5], [0.0, 9.03, 13.5], [0.0, 9.03, 16.7], [2.26, 11.29, 16.7], [2.27, 11.29, 19.89], [0.01, 9.04, 20.02], [0.02, 9.03, 23.2], [2.32, 11.38, 23.67], [6.78, 2.26, 7.16], [4.52, 0.0, 7.16], [4.52, 0.0, 10.3], [6.78, 2.26, 10.29], [6.78, 2.26, 13.5], [4.52, 0.0, 13.5], [4.52, 0.0, 16.7], [6.78, 2.26, 16.7], [6.79, 2.24, 19.88], [4.47, 13.54, 19.96], [4.56, 0.1, 23.15], [6.83, 2.23, 22.96], [6.78, 6.78, 7.16], [4.52, 4.52, 7.16], [4.52, 4.52, 10.3], [6.78, 6.78, 10.29], [6.78, 6.78, 13.5], [4.52, 4.52, 13.5], [4.52, 4.52, 16.7], [6.78, 6.78, 16.7], [6.76, 6.8, 19.92], [4.56, 4.53, 19.86], [4.45, 4.45, 22.98], [6.58, 6.8, 23.46], [6.78, 11.29, 7.16], [4.52, 9.04, 7.16], [4.52, 9.04, 10.3], [6.78, 11.3, 10.29], [6.78, 11.29, 13.5], [4.52, 9.03, 13.5], [4.52, 9.03, 16.7], [6.78, 11.29, 16.7], [6.77, 11.29, 19.88], [4.5, 9.04, 19.96], [4.49, 9.06, 23.22], [6.85, 11.3, 22.88], [3.39, 0.31, 42.69], [5.54, 0.58, 43.26], [0.19, 1.78, 41.33], [2.5, 1.8, 41.23], [3.2, 0.63, 39.33], [2.5, 11.94, 39.37], [6.21, 13.07, 37.46], [2.5, 1.79, 37.46], [3.2, 0.64, 35.56], [5.51, 0.67, 35.56], [0.19, 1.77, 33.67], [2.5, 1.79, 33.66], [3.2, 0.64, 31.77], [2.5, 11.96, 31.77], [0.19, 1.74, 29.92], [2.5, 1.8, 29.9], [3.2, 0.6, 28.02], [2.5, 11.94, 27.94], [0.42, 1.44, 26.64], [2.58, 1.68, 26.08], [3.39, 7.09, 42.69], [5.54, 7.36, 43.26], [0.19, 8.56, 41.33], [2.5, 8.57, 41.23], [3.2, 7.41, 39.33], [2.5, 5.17, 39.37], [6.21, 6.29, 37.46], [2.5, 8.57, 37.46], [3.2, 7.42, 35.56], [5.51, 7.44, 35.56], [0.19, 8.55, 33.67], [2.5, 8.57, 33.66], [3.2, 7.42, 31.77], [2.5, 5.18, 31.77], [0.2, 8.55, 29.89], [2.52, 8.55, 29.84], [3.29, 7.48, 27.86], [2.52, 5.22, 28.05], [0.45, 8.17, 26.69], [2.52, 8.6, 26.01], [6.41, 2.57, 42.69], [8.55, 2.84, 43.26], [3.2, 4.04, 41.33], [5.51, 4.06, 41.23], [6.22, 2.89, 39.33], [5.52, 0.65, 39.37], [0.19, 1.77, 37.46], [5.51, 4.05, 37.46], [6.21, 2.9, 35.56], [8.52, 2.92, 35.56], [3.2, 4.03, 33.67], [5.51, 4.05, 33.66], [6.21, 2.9, 31.77], [5.51, 0.67, 31.77], [3.23, 4.03, 29.92], [5.54, 4.06, 29.86], [6.21, 2.95, 27.89], [5.51, 0.69, 27.99], [3.38, 3.72, 26.62], [5.51, 4.06, 25.99], [6.41, 9.35, 42.69], [8.55, 9.62, 43.26], [3.2, 10.82, 41.33], [5.51, 10.83, 41.23], [6.22, 9.67, 39.33], [5.52, 7.43, 39.37], [0.19, 8.55, 37.46], [5.51, 10.83, 37.46], [6.21, 9.68, 35.56], [8.52, 9.7, 35.56], [3.2, 10.81, 33.67], [5.51, 10.83, 33.66], [6.21, 9.68, 31.77], [5.51, 7.44, 31.77], [3.2, 10.79, 29.85], [5.51, 10.81, 29.86], [6.07, 9.65, 27.88], [5.58, 7.38, 27.78], [3.0, 10.9, 25.88], [5.38, 10.79, 26.01], [0.38, 4.83, 42.69], [2.53, 5.1, 43.26], [6.22, 6.3, 41.33], [8.52, 6.31, 41.23], [0.19, 5.15, 39.33], [8.53, 2.91, 39.37], [3.2, 4.03, 37.46], [8.52, 6.31, 37.46], [0.19, 5.16, 35.56], [2.5, 5.18, 35.56], [6.21, 6.29, 33.67], [8.52, 6.31, 33.66], [0.19, 5.16, 31.77], [8.52, 2.92, 31.77], [6.18, 6.32, 29.79], [8.5, 6.32, 29.9], [0.21, 5.15, 28.03], [8.51, 2.93, 28.04], [6.42, 6.23, 25.76], [8.71, 6.16, 26.06], [0.38, 11.6, 42.69], [2.53, 11.87, 43.26], [6.22, 13.07, 41.33], [8.52, 13.09, 41.23], [0.19, 11.93, 39.33], [8.53, 9.69, 39.37], [3.2, 10.81, 37.46], [8.52, 13.09, 37.46], [0.19, 11.94, 35.56], [2.5, 11.96, 35.56], [6.21, 13.07, 33.67], [8.52, 13.09, 33.66], [0.19, 11.94, 31.77], [8.52, 9.7, 31.77], [6.2, 13.05, 29.89], [8.52, 13.07, 29.88], [0.22, 11.88, 27.99], [8.44, 9.69, 28.0], [6.37, 12.7, 26.55], [8.55, 13.01, 26.09]], "largest_force_eV_per_A": 0.061}, "run_times": ["structure search with the learned potential PET-MAD and D3 (192 atoms): 242 s on 16 vCPUs (AMD EPYC).", "r²SCAN+rVV10 potentials and edges of a bulk crystal in our DFT code, 2 runs (2 atoms): 4 to 5 s each on 16 vCPUs (AMD EPYC).", "HSE06 band edges of a bulk crystal in our DFT code, 2 runs (2 atoms): 8 to 9 s each on 16 vCPUs (AMD EPYC, Intel Xeon).", "r²SCAN+rVV10 relaxation of a slab in our DFT code, 3 runs (72 to 192 atoms): 43 to 483 s each on 16 vCPUs (AMD EPYC, Intel Xeon).", "r²SCAN+rVV10 single point of a slab in our DFT code, 3 runs (72 to 192 atoms): 80 to 1,154 s each on 16 vCPUs (AMD EPYC, Intel Xeon)."]}